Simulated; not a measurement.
{"series": "Adsorption of H on AlN(10-10)", "what_changes": "how the surface is ended", "about": "These values are gathered from the members' own records, and the series may have further members that aren't given here. A pair of members is compared in the methods that have both. The methods disagree on it if two put it in opposite orders, each by more than any stated margin, and it's otherwise too close to tell if one is within that margin. Signs are counted likewise. A percentage is null where the mean size is within the margin. Agreement between methods doesn't show that they're right.", "quantities": [{"quantity": "adsorption energy, in eV", "methods_and_checks": ["Plane-wave PAW DFT, with one adsorbate in a periodic slab's cell. A learned potential proposed the poses, r²SCAN+rVV10 relaxed the best, and the other functionals took its lowest structure, which they relaxed again on metals and left as it was elsewhere, so another form may be lower in them. Each value is for the lowest structure found in which the adsorbate stays whole, counted from the clean slab and the free adsorbate, and is negative for binding. A member that reacted in every start, or in effect in its lowest structure, is missing. Reactions weren't searched for and no barrier was calculated, so a member with no remark on a lower product may be only metastable too. Members can also differ in their cell, as each one's coverage shows, and unlike surfaces in their slab's thickness and in how fully they're ended."], "members": [{"member": "bare AlN(10-10)", "note": "1.1 per nm²; H bonded to the surface's N at 1.02 Å; its class is unchecked against measurements", "r²SCAN+rVV10": -2.6, "rev-vdW-DF2": -2.62, "RPBE-D3": -2.48, "HSE06-D3": -2.54, "ωB97M-V": -2.36}, {"member": "AlN(10-10), with one F on each top Al and one H on each top N", "note": "1.1 per nm²; no bond to the surface; its class is unchecked against measurements", "r²SCAN+rVV10": -0.11, "rev-vdW-DF2": -0.1, "RPBE-D3": -0.08, "HSE06-D3": -0.06, "ωB97M-V": 0.01}, {"member": "AlN(10-10), with one NH₂ on each top Al and one H on each top N", "note": "1.1 per nm²; H bonded to the surface's N at 1.03 Å; on a denser k-mesh than usual; this state may have a partly filled band, so its energy may depend more than usual on the coverage; its class is unchecked against measurements; its own record has a doubt", "r²SCAN+rVV10": -0.63, "rev-vdW-DF2": -0.9, "RPBE-D3": -0.6}, {"member": "AlN(10-10), with one OH on each top Al and one H on each top N", "note": "1.1 per nm²; no bond to the surface; counted from a metastable form of the clean slab; its class is unchecked against measurements", "r²SCAN+rVV10": -0.12, "rev-vdW-DF2": -0.11, "RPBE-D3": -0.08, "HSE06-D3": -0.05, "ωB97M-V": 0.02}], "agreement": {"margin": 0.05, "all methods": {"on_each_member's_sign": {"agree": 2, "disagree": 0, "too_close_to_tell": 2}, "on_each_pair's_order": {"agree": 5, "disagree": 0, "too_close_to_tell": 1}}, "rev-vdW-DF2 against r²SCAN+rVV10": {"on_each_member's_sign": {"agree": 4, "disagree": 0}, "on_each_pair's_order": {"agree": 5, "disagree": 0, "too_close_to_tell": 1}, "mean_difference": -0.0675, "mean_absolute_difference_as_percent_of_the_mean_size": 9.0, "mean_absolute_difference_in_changes_between_members_as_percent_of_their_mean_size": 10.9}, "RPBE-D3 against r²SCAN+rVV10": {"on_each_member's_sign": {"agree": 4, "disagree": 0}, "on_each_pair's_order": {"agree": 5, "disagree": 0, "too_close_to_tell": 1}, "mean_difference": 0.055, "mean_absolute_difference_as_percent_of_the_mean_size": 6.4, "mean_absolute_difference_in_changes_between_members_as_percent_of_their_mean_size": 3.5}, "HSE06-D3 against r²SCAN+rVV10": {"on_each_member's_sign": {"agree": 2, "disagree": 0, "too_close_to_tell": 1}, "on_each_pair's_order": {"agree": 2, "disagree": 0, "too_close_to_tell": 1}, "mean_difference": 0.06, "mean_absolute_difference_as_percent_of_the_mean_size": 6.4, "mean_absolute_difference_in_changes_between_members_as_percent_of_their_mean_size": 0.8}, "ωB97M-V against r²SCAN+rVV10": {"on_each_member's_sign": {"agree": 1, "disagree": 0, "too_close_to_tell": 2}, "on_each_pair's_order": {"agree": 2, "disagree": 0, "too_close_to_tell": 1}, "mean_difference": 0.167, "mean_absolute_difference_as_percent_of_the_mean_size": 17.7, "mean_absolute_difference_in_changes_between_members_as_percent_of_their_mean_size": 4.8}}}]}